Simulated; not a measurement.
{"subject": "Diffusion of the O vacancy, at charge +2, along the (10-14) twin boundary of Al2O3 (corundum)", "series": ["Vacancies, alone or with a guest, diffusing along the (10-14) twin boundary of Al2O3 (corundum), in which the moving element or its charge changes", "Diffusion of the O vacancy, at charge +2, along grain boundaries of Al2O3 (corundum), in which the boundary changes"], "method": "Plane-wave PAW r²SCAN, at a cutoff of 540 eV, with no spin–orbit coupling, zero-point energy, tunnelling or entropy. The periodic cell has 240 sites and one defect, 8.5 Å from its images. Its size is fixed, as are the atoms at its second boundary, 15.6 Å away. The perfect crystal's cell has 270 sites, and meshes that are about as dense. A learned potential proposed the defect's forms and the hops between them, some of several atoms at once, within about 4.5 Å of the boundary. An optimiser of ours then relaxed on r²SCAN's forces the forms that might be lowest, and the forms and saddles of the lowest routes, aiming at 0.03 eV/Å, on 3 k-points and with a Gaussian smearing of 0.01 eV. Those runs had no spin. Each relaxed hop was traced from end to end, in steps that move no atom by more than about 0.7 Å, so a short one may have no points but its ends and its top. No frequencies were calculated. Each energy is a single point on 3 k-points, with a search for lower electronic states, extrapolated from a smearing of 0.01 eV. In the hybrids that search is the program's lighter one. The other methods are such single points on r²SCAN's deciding structures, on 3 k-points, scaled to their own volume of Al2O3: HSE06 (510 eV, lengths × 0.9986), DD-PBE0 (510 eV, lengths × 0.9956) and PBEsol (510 eV, lengths × 1.0026). Lengths, charges and moments are r²SCAN's. DD-PBE0 is a dielectric-dependent hybrid, whose share of exact exchange, 0.322, is one over r²SCAN's electronic permittivity of the host. The cell's charge is fixed, on a uniform background, with no correction for its images. Levels are means over the k-points, counted from the perfect crystal's valence edge. One with little share near the defect is the host's. The cell's charge bends the bands, and so shifts them by tenths of an eV or more. A route is a chain of hops that carries the defect on without end, at least partly along the named direction, and its migration barrier is its highest point over that defect's lowest form. Of the host's atoms only O was sent from site to site, so forms and routes with antisites weren't sought, though any that turned up count. They could raise or lower the barrier. The clean boundary has the crystal's composition, and a strongly bound defect may mean that a real one doesn't. Each migration barrier counts from the lowest state in its own cell, so where the boundary binds the mover it can have a higher one than the crystal and still carry more.", "known_errors": "In random cases with a gap, a second search, twice as hard and on another potential, changed the easiest direction's value by 0.14 eV on average (10% of the mean value), and by over 0.1 eV in 2 of 12, and the other direction's by 0.05 eV on average (3% of the mean value), and by over 0.1 eV in 1 of 10. In tests, mostly of metals' grain boundaries, a new search in a cell of about twice the area changed the easiest direction's value by 0.15 eV on average (8% of the mean value), and by over 0.1 eV in 7 of 12, and the other direction's by 0.13 eV on average (6% of the mean value), and by over 0.1 eV in 3 of 11. One ordered boundary or interface at 0 K isn't a real one, which is more disordered and has many routes.", "lab_check": "This sort missed its lab check, of migration barriers in oxides. The mean error of r²SCAN was 2.69 eV for 6 measured activation energies, none in HfO₂ (75% of their size, with all of ours too low). Differences between movers in one oxide were off by 2.33 eV, or 166% of their measured size. A measured one can include the cost of forming the defect, which a migration barrier doesn't.", "clean_boundary": {"method": "r²SCAN", "crystal": "corundum", "disorientation_deg": 94.29, "energy_J_m2": 1.953, "excess_volume_A": 0.11, "roomiest_hole_radius_A": 1.94, "roomiest_hole_radius_in_the_bulk_A": 1.93, "repeat_in_coincidence_cells": 1, "found_by": "A search of 707 trials on interatomic potentials, ranked by the learned PET-MAD, varied the grains' slide, the boundary's number of atoms and its repeat, at the crystal's composition. r²SCAN relaxed the lowest candidates, and this is the lowest of those that ended soundly, or the simplest that ties with it.", "electron's_potential_in_the_upper_grain_over_the_lower_eV": 0.24}, "gap_of_the_perfect_crystal_eV": {"r²SCAN": 7.15, "HSE06": 8.17, "DD-PBE0": 9.82, "PBEsol": 6.04}, "doubts": ["Some of these results are doubtful; see the notes after them."], "in_the_perfect_crystal": [{"defect": "the O vacancy", "searched": {"PET-MAD": {"starts": 5, "forms": 2, "paths": 25}, "r²SCAN": {"forms": 1, "paths": 1, "further_tops_looked_at": 1}}, "forms": [{"form": "A", "emptiest_O_site_before_it_was_emptied": {"neighbours_A": {"Al": [1.86, 1.86, 1.97, 1.97]}, "next_atom_beyond_those_A": 2.53, "Voronoi_volume_A3": 9.4}, "nearest_atom_to_that_site_now_A": 2.15, "levels": {"r²SCAN": {"highest_filled": {"eV": -0.07, "share_near_the_defect": 0.01}, "lowest_empty": {"eV": 4.07, "share_near_the_defect": 0.93}}, "HSE06": {"highest_filled": {"eV": -0.08, "share_near_the_defect": 0.01}, "lowest_empty": {"eV": 5.11, "share_near_the_defect": 0.93}}}, "over_the_lowest_form_eV": {"r²SCAN": 0.0}}], "main_hops": [{"hop": 1, "between_forms": ["A", "A"], "atoms_that_move_A": [["O", 2.5]], "O_at_the_top": {"neighbours_A": {"Al": [1.67, 1.67]}, "next_atom_beyond_those_A": 2.42, "Voronoi_volume_A3": 12.2, "Bader_charge_e": -1.69}, "levels": {"r²SCAN": {"highest_filled": {"eV": 0.91, "share_near_the_defect": 0.91}, "lowest_empty": {"eV": 5.51, "share_near_the_defect": 0.91}}, "HSE06": {"highest_filled": {"eV": 0.83, "share_near_the_defect": 0.9}, "lowest_empty": {"eV": 6.51, "share_near_the_defect": 0.91}}}, "top_over_its_two_ends_eV": {"r²SCAN": [1.88, 1.88]}, "top_over_the_lowest_form_eV": {"r²SCAN": 1.88}}], "lowest_route_in_any_direction": {"hops_in_a_repeat": 2, "repeat_A": 5.13, "highest_hop": 1, "migration_barrier_eV": {"r²SCAN": 1.88, "HSE06": 1.86, "DD-PBE0": 1.91, "PBEsol": 1.85}}}], "at_the_boundary": [{"defect": "the O vacancy", "searched": {"PET-MAD": {"starts": 42, "forms": 15, "paths": 52}, "r²SCAN": {"forms": 8, "paths": 5, "further_tops_looked_at": 1}}, "forms": [{"form": "A", "emptiest_O_site_before_it_was_emptied": {"height_A": 0.83, "neighbours_A": {"Al": [1.82, 1.82, 1.83, 2.01]}, "next_atom_beyond_those_A": 2.29, "Voronoi_volume_A3": 8.5}, "nearest_atom_to_that_site_now_A": 1.73, "levels": {"r²SCAN": {"highest_filled": {"eV": 0.63, "share_near_the_defect": 0.0}, "lowest_empty": {"eV": 5.39, "share_near_the_defect": 0.69}}, "HSE06": {"highest_filled": {"eV": 0.6, "share_near_the_defect": 0.0}, "lowest_empty": {"eV": 6.39, "share_near_the_defect": 0.69}}}, "over_the_lowest_form_eV": {"r²SCAN": 0.0}}, {"form": "B", "emptiest_O_site_before_it_was_emptied": {"height_A": 1.3, "neighbours_A": {"Al": [1.83, 1.87, 1.96, 2.13], "O": [2.29]}, "next_atom_beyond_those_A": 2.49, "Voronoi_volume_A3": 9.5}, "nearest_atom_to_that_site_now_A": 1.49, "host_atoms_well_off_their_sites": 1, "levels": {"r²SCAN": {"highest_filled": {"eV": 0.57, "share_near_the_defect": 0.0}, "lowest_empty": {"eV": 5.3, "share_near_the_defect": 0.74}}, "HSE06": {"highest_filled": {"eV": 0.53, "share_near_the_defect": 0.0}, "lowest_empty": {"eV": 6.28, "share_near_the_defect": 0.74}}}, "over_the_lowest_form_eV": {"r²SCAN": 0.03}}, {"form": "C", "emptiest_O_site_before_it_was_emptied": {"height_A": 0.83, "neighbours_A": {"Al": [1.82, 1.82, 1.83, 2.01]}, "next_atom_beyond_those_A": 2.29, "Voronoi_volume_A3": 8.5}, "nearest_atom_to_that_site_now_A": 1.3, "host_atoms_well_off_their_sites": 5, "levels": {"r²SCAN": {"highest_filled": {"eV": 0.7, "share_near_the_defect": 0.0}, "lowest_empty": {"eV": 5.4, "share_near_the_defect": 0.56}}}, "over_the_lowest_form_eV": {"r²SCAN": 0.26}}, {"form": "D", "emptiest_O_site_before_it_was_emptied": {"height_A": 0.4, "neighbours_A": {"Al": [1.83, 1.91, 1.95, 2.03]}, "next_atom_beyond_those_A": 2.43, "Voronoi_volume_A3": 9.4}, "nearest_atom_to_that_site_now_A": 2.11, "levels": {"r²SCAN": {"highest_filled": {"eV": 0.58, "share_near_the_defect": 0.0}, "lowest_empty": {"eV": 4.11, "share_near_the_defect": 0.89}}}, "over_the_lowest_form_eV": {"r²SCAN": 1.79}}, {"form": "E", "emptiest_O_site_before_it_was_emptied": {"height_A": 3.8, "neighbours_A": {"Al": [1.84, 1.85, 1.96, 1.99]}, "next_atom_beyond_those_A": 2.52, "Voronoi_volume_A3": 9.4}, "nearest_atom_to_that_site_now_A": 2.12, "levels": {"r²SCAN": {"highest_filled": {"eV": 0.49, "share_near_the_defect": 0.0}, "lowest_empty": {"eV": 4.09, "share_near_the_defect": 0.92}}}, "over_the_lowest_form_eV": {"r²SCAN": 1.94}}, {"form": "F", "emptiest_O_site_before_it_was_emptied": {"height_A": 2.25, "neighbours_A": {"Al": [1.84, 1.85, 1.97, 1.98]}, "next_atom_beyond_those_A": 2.44, "Voronoi_volume_A3": 9.3}, "nearest_atom_to_that_site_now_A": 2.07, "levels": {"r²SCAN": {"highest_filled": {"eV": 0.71, "share_near_the_defect": 0.0}, "lowest_empty": {"eV": 3.89, "share_near_the_defect": 0.91}}}, "over_the_lowest_form_eV": {"r²SCAN": 2.31}}, {"form": "G", "emptiest_O_site_before_it_was_emptied": {"height_A": 2.99, "neighbours_A": {"Al": [1.85, 1.87, 1.97, 1.98]}, "next_atom_beyond_those_A": 2.53, "Voronoi_volume_A3": 9.5}, "nearest_atom_to_that_site_now_A": 2.08, "levels": {"r²SCAN": {"highest_filled": {"eV": 0.52, "share_near_the_defect": 0.0}, "lowest_empty": {"eV": 3.92, "share_near_the_defect": 0.91}}}, "over_the_lowest_form_eV": {"r²SCAN": 2.38}}, {"form": "H", "emptiest_O_site_before_it_was_emptied": {"height_A": 3.97, "neighbours_A": {"Al": [1.82, 1.87, 1.97, 1.98]}, "next_atom_beyond_those_A": 2.51, "Voronoi_volume_A3": 9.3}, "nearest_atom_to_that_site_now_A": 2.04, "levels": {"r²SCAN": {"highest_filled": {"eV": 0.75, "share_near_the_defect": 0.0}, "lowest_empty": {"eV": 3.32, "share_near_the_defect": 0.92}}}, "over_the_lowest_form_eV": {"r²SCAN": 3.16}}], "main_hops": [{"hop": 1, "between_forms": ["B", "A"], "atoms_that_move_A": [["O", 0.93]], "O_at_the_top": {"height_A": 0.33, "neighbours_A": {"Al": [1.78, 1.79]}, "next_atom_beyond_those_A": 2.53, "Voronoi_volume_A3": 11.7, "Bader_charge_e": -1.7}, "levels": {"r²SCAN": {"highest_filled": {"eV": 0.6, "share_near_the_defect": 0.0}, "lowest_empty": {"eV": 5.69, "share_near_the_defect": 0.71}}}, "top_over_its_two_ends_eV": {"r²SCAN": [0.03, 0.06]}, "top_over_the_lowest_form_eV": {"r²SCAN": 0.06}}, {"hop": 2, "between_forms": ["A", "C"], "atoms_that_move_A": [["O", 1.02], ["O", 0.96], ["O", 0.94], ["O", 0.87]], "O_at_the_top": {"height_A": 0.82, "neighbours_A": {"Al": [1.79, 1.86, 2.07]}, "next_atom_beyond_those_A": 2.36, "Voronoi_volume_A3": 10.5, "Bader_charge_e": -1.72}, "levels": {"r²SCAN": {"highest_filled": {"eV": 0.66, "share_near_the_defect": 0.0}, "lowest_empty": {"eV": 5.39, "share_near_the_defect": 0.9}}}, "top_over_its_two_ends_eV": {"r²SCAN": [0.34, 0.08]}, "top_over_the_lowest_form_eV": {"r²SCAN": 0.34}}, {"hop": 3, "between_forms": ["B", "B"], "atoms_that_move_A": [["O", 2.4], ["O", 2.27], ["O", 0.83]], "O_at_the_top": {"height_A": 1.75, "neighbours_A": {"Al": [1.81, 1.82, 2.01, 2.02]}, "next_atom_beyond_those_A": 2.37, "Voronoi_volume_A3": 9.8, "Bader_charge_e": -1.74}, "levels": {"r²SCAN": {"highest_filled": {"eV": 0.58, "share_near_the_defect": 0.0}, "lowest_empty": {"eV": 5.43, "share_near_the_defect": 0.81}}, "HSE06": {"highest_filled": {"eV": 0.53, "share_near_the_defect": 0.0}, "lowest_empty": {"eV": 6.43, "share_near_the_defect": 0.81}}}, "top_over_its_two_ends_eV": {"r²SCAN": [0.87, 0.87]}, "top_over_the_lowest_form_eV": {"r²SCAN": 0.9}}, {"hop": 4, "between_forms": ["C", "A"], "atoms_that_move_A": [["O", 1.83], ["O", 1.31], ["O", 0.96], ["O", 0.9]], "O_at_the_top": {"height_A": 1.21, "neighbours_A": {"Al": [1.81, 1.92, 2.1]}, "next_atom_beyond_those_A": 2.44, "Voronoi_volume_A3": 10.6, "Bader_charge_e": -1.7}, "levels": {"r²SCAN": {"highest_filled": {"eV": 0.65, "share_near_the_defect": 0.0}, "lowest_empty": {"eV": 5.41, "share_near_the_defect": 0.87}}, "HSE06": {"highest_filled": {"eV": 0.63, "share_near_the_defect": 0.0}, "lowest_empty": {"eV": 6.43, "share_near_the_defect": 0.87}}}, "top_over_its_two_ends_eV": {"r²SCAN": [0.77, 1.04]}, "top_over_the_lowest_form_eV": {"r²SCAN": 1.04}}], "lowest_route_along_[-12-10]": {"hops_in_a_repeat": 5, "repeat_A": {"[-12-10]": 4.76, "[-2021]": 7.0}, "highest_hop": 4, "migration_barrier_eV": {"r²SCAN": 1.04, "HSE06": 1.01, "DD-PBE0": 1.04, "PBEsol": 0.97}}, "lowest_route_along_[-2021]": {"hops_in_a_repeat": 2, "repeat_A": {"[-12-10]": 0.0, "[-2021]": 7.0}, "highest_hop": 3, "migration_barrier_eV": {"r²SCAN": 0.9, "HSE06": 0.87, "DD-PBE0": 0.9, "PBEsol": 0.89}}}], "result": {"in the perfect crystal": {"migration_barrier_eV": {"r²SCAN": 1.88, "HSE06": 1.86, "DD-PBE0": 1.91, "PBEsol": 1.85}}, "along [-12-10]": {"migration_barrier_eV": {"r²SCAN": 1.04, "HSE06": 1.01, "DD-PBE0": 1.04, "PBEsol": 0.97}}, "along [-2021]": {"migration_barrier_eV": {"r²SCAN": 0.9, "HSE06": 0.87, "DD-PBE0": 0.9, "PBEsol": 0.89}}, "easiest_direction_less_the_perfect_crystal_eV": {"r²SCAN": -0.98, "HSE06": -0.99, "DD-PBE0": -1.0, "PBEsol": -0.96}, "agreement": "The methods agree on the sign. In r²SCAN, HSE06, DD-PBE0 and PBEsol the migration barrier is lower along the boundary. They span 0.04 eV, or 4% of the largest. A charged cell gives no segregation energy, so this doesn't say whether the boundary carries more or less than the crystal. A barrier can be higher only because the defect is bound.", "log10_rates": {"about": "The common logarithm of (kT/h) exp(−E/kT), per second, with that migration barrier as E. The prefactor is assumed, and entropies and correlation are left out, so it may be off by a few powers of ten. It's for a defect that is already there.", "at_400_C": {"easiest direction": {"r²SCAN": 6.4, "HSE06": 6.6, "DD-PBE0": 6.4, "PBEsol": 6.5, "spread": 0.2}, "perfect crystal": {"r²SCAN": -0.9, "HSE06": -0.8, "DD-PBE0": -1.2, "PBEsol": -0.7, "spread": 0.5}}, "at_1000_C": {"easiest direction": {"r²SCAN": 9.9, "HSE06": 10.0, "DD-PBE0": 9.9, "PBEsol": 9.9, "spread": 0.1}, "perfect crystal": {"r²SCAN": 6.0, "HSE06": 6.1, "DD-PBE0": 5.9, "PBEsol": 6.1, "spread": 0.2}}}}, "structures": {"of": "the O vacancy, at the boundary, relaxed in r²SCAN", "cell_A": [[4.7595, 6.9977, 0.0], [-4.7595, 6.9977, 0.0], [0.0, -3.3364, 30.8349]], "boundary_at_z_A": 15.42, "symbols": "Al Al Al Al Al Al Al Al O O O O O O O O O O O O O O O O O O O O Al Al Al Al Al Al Al Al Al Al Al Al Al Al Al Al Al Al Al Al Al Al Al Al Al Al Al Al Al Al Al Al Al Al Al Al Al Al Al Al Al Al Al Al Al Al Al Al Al Al Al Al Al Al Al Al Al Al Al Al Al Al Al Al Al Al Al Al Al Al Al Al Al Al Al Al Al Al Al Al Al Al Al Al Al Al Al Al O O O O O O O O O O O O O O O O O O O O O O O O O O O O O O O O O O O O O O O O O O O O O O O O O O O O O O O O O O O O O O O O O O O O O O O O O O O O O O O O O O O O O O O O O O O O O O O O O O O O O O O O O O O O O O O O O O O O O O O O O O O", "lowest_form_A": [[3.57, 1.97, 0.23], [3.57, 5.47, 0.23], [1.02, 0.33, 30.48], [1.36, -3.17, 30.48], [3.57, 8.96, 0.23], [3.57, 12.46, 0.23], [1.02, 7.33, 30.48], [1.36, 3.83, 30.48], [2.9, 0.32, 0.64], [4.24, 3.82, 0.64], [2.08, 2.87, 1.11], [0.3, 6.37, 1.11], [1.92, 0.15, 28.7], [0.46, 3.65, 28.7], [2.64, -2.22, 29.34], [4.5, 1.28, 29.34], [1.94, 2.03, 30.24], [0.44, -1.47, 30.24], [2.9, 7.32, 0.64], [4.24, 10.82, 0.64], [2.08, 9.86, 1.11], [0.3, 13.36, 1.11], [1.92, 7.15, 28.7], [0.46, 10.65, 28.7], [2.64, 4.78, 29.34], [4.5, 8.28, 29.34], [1.94, 9.03, 30.24], [0.44, 5.53, 30.24], [3.57, 0.16, 2.32], [3.58, 3.66, 2.32], [1.19, 2.3, 2.69], [1.19, 5.8, 2.69], [1.2, 0.43, 4.81], [1.2, 3.93, 4.81], [3.58, 2.54, 5.29], [3.58, 6.04, 5.29], [3.58, 0.68, 7.37], [3.58, 4.19, 7.36], [1.2, -0.69, 7.82], [1.2, 2.8, 7.82], [1.2, 4.45, 9.91], [1.21, 0.95, 9.91], [3.58, -0.45, 10.41], [3.58, 3.02, 10.35], [3.67, 4.74, 12.3], [3.57, 1.19, 12.52], [1.2, -0.18, 12.89], [1.26, 3.39, 12.9], [1.26, 5.16, 15.24], [1.26, 1.39, 15.02], [3.66, 3.27, 15.63], [3.4, -0.24, 15.59], [3.58, 1.62, 17.7], [3.54, -1.83, 17.75], [1.17, -0.49, 18.15], [1.21, 3.02, 18.13], [1.18, 1.38, 20.24], [1.18, -2.11, 20.27], [3.56, 2.77, 20.74], [3.55, -0.73, 20.75], [3.56, 1.13, 22.82], [3.56, -2.38, 22.82], [1.18, 2.51, 23.27], [1.18, -0.99, 23.28], [1.18, 0.87, 25.36], [1.18, -2.63, 25.36], [3.56, 2.26, 25.84], [3.56, -1.25, 25.84], [3.58, -2.87, 27.92], [3.56, 0.63, 27.92], [1.18, 1.97, 28.37], [1.2, -1.53, 28.37], [3.57, 7.16, 2.32], [3.58, 10.66, 2.32], [1.19, 9.3, 2.69], [1.19, 12.8, 2.69], [1.2, 7.43, 4.81], [1.2, 10.93, 4.81], [3.58, 9.54, 5.28], [3.57, 13.04, 5.29], [3.58, 7.69, 7.36], [3.58, 11.18, 7.36], [1.2, 6.31, 7.83], [1.2, 9.8, 7.82], [1.22, 11.44, 9.9], [1.2, 7.94, 9.92], [3.58, 6.61, 10.36], [3.58, 10.07, 10.38], [3.58, 11.67, 12.54], [3.57, 8.2, 12.54], [1.19, 6.78, 12.93], [1.18, 10.3, 12.91], [1.12, 12.0, 15.0], [1.14, 8.53, 15.02], [3.55, 10.34, 15.65], [3.44, 6.87, 15.57], [3.47, 8.64, 17.72], [3.53, 5.16, 17.7], [1.16, 6.5, 18.21], [1.14, 10.01, 18.19], [1.17, 8.37, 20.27], [1.18, 4.86, 20.27], [3.56, 9.77, 20.72], [3.56, 6.27, 20.73], [3.56, 8.13, 22.81], [3.56, 4.63, 22.82], [1.18, 9.51, 23.28], [1.18, 6.01, 23.28], [1.18, 7.87, 25.36], [1.19, 4.37, 25.36], [3.56, 9.25, 25.83], [3.56, 5.75, 25.84], [3.58, 4.13, 27.92], [3.56, 7.63, 27.92], [1.18, 8.96, 28.37], [1.2, 5.47, 28.37], [4.3, 1.84, 2.07], [2.85, 5.34, 2.07], [0.48, 4.11, 3.02], [1.91, 0.61, 3.02], [4.51, -0.4, 3.79], [2.64, 3.09, 3.78], [0.47, 2.12, 4.59], [1.93, 5.62, 4.59], [2.85, 0.86, 5.57], [4.3, 4.36, 5.57], [0.28, -0.12, 6.34], [2.12, 3.37, 6.35], [4.3, 2.38, 7.15], [2.86, 5.88, 7.15], [0.47, 4.62, 8.14], [1.93, 1.13, 8.13], [4.5, 0.13, 8.92], [2.65, 3.63, 8.91], [1.93, -0.86, 9.71], [0.48, 2.64, 9.74], [4.33, 4.9, 10.62], [2.84, 1.37, 10.71], [0.26, 0.41, 11.47], [2.16, 3.94, 11.47], [4.26, 2.91, 12.23], [2.87, -0.62, 12.25], [0.47, 5.08, 13.27], [1.89, 1.69, 13.25], [4.47, 0.58, 14.14], [1.85, -0.37, 14.59], [2.28, 3.87, 14.47], [2.85, 1.52, 15.87], [4.24, 5.13, 15.78], [2.12, -1.19, 16.7], [0.37, 2.54, 16.19], [2.83, 3.49, 17.36], [4.29, -0.06, 17.36], [1.9, 1.22, 18.33], [0.44, 4.69, 18.38], [4.46, 2.2, 19.21], [2.63, -1.28, 19.22], [0.43, -0.29, 19.92], [1.91, 3.19, 19.93], [4.29, 4.46, 20.95], [2.82, 0.96, 20.94], [0.26, 1.96, 21.71], [2.1, -1.55, 21.75], [2.82, 2.94, 22.51], [4.29, -0.56, 22.52], [1.91, 0.7, 23.5], [0.45, 4.2, 23.51], [4.48, 1.7, 24.3], [2.64, -1.8, 24.3], [0.45, -0.81, 25.07], [1.92, 2.68, 25.07], [4.3, 3.94, 26.09], [2.83, 0.44, 26.09], [0.27, 1.44, 26.83], [2.11, -2.06, 26.84], [2.82, 2.44, 27.64], [4.32, -1.06, 27.64], [4.3, 8.84, 2.07], [2.85, 12.34, 2.07], [0.48, 11.1, 3.02], [1.91, 7.61, 3.02], [4.51, 6.59, 3.78], [2.64, 10.09, 3.78], [0.47, 9.12, 4.59], [1.93, 12.62, 4.59], [2.85, 7.86, 5.57], [4.31, 11.36, 5.57], [0.28, 6.87, 6.35], [2.13, 10.37, 6.34], [4.31, 9.38, 7.15], [2.86, 12.88, 7.15], [0.48, 11.62, 8.12], [1.93, 8.12, 8.13], [4.51, 7.15, 8.9], [2.66, 10.63, 8.91], [1.93, 6.14, 9.7], [0.48, 9.63, 9.71], [4.32, 11.85, 10.71], [2.86, 8.39, 10.7], [0.27, 7.39, 11.48], [2.14, 10.89, 11.49], [4.32, 9.88, 12.42], [2.87, 6.38, 12.24], [0.44, 12.15, 13.17], [1.9, 8.64, 13.2], [2.64, 11.08, 14.17], [4.47, 7.67, 14.15], [1.91, 6.67, 14.59], [0.43, 10.17, 14.59], [2.76, 8.63, 15.85], [4.33, 12.04, 15.78], [2.1, 5.9, 16.75], [0.25, 9.35, 16.72], [2.86, 10.46, 17.38], [4.33, 7.08, 17.28], [1.89, 8.2, 18.42], [0.42, 11.72, 18.37], [4.49, 9.22, 19.1], [2.64, 5.72, 19.21], [0.43, 6.68, 19.96], [1.91, 10.21, 19.94], [4.28, 11.45, 20.94], [2.83, 7.96, 20.94], [0.26, 8.95, 21.75], [2.1, 5.45, 21.74], [2.82, 9.94, 22.51], [4.29, 6.45, 22.51], [1.91, 7.7, 23.5], [0.45, 11.2, 23.51], [4.48, 8.7, 24.29], [2.64, 5.2, 24.3], [0.45, 6.18, 25.07], [1.92, 9.68, 25.07], [4.3, 10.94, 26.09], [2.83, 7.44, 26.09], [0.27, 8.43, 26.84], [2.11, 4.93, 26.84], [2.82, 9.43, 27.64], [4.32, 5.94, 27.64]], "top_of_the_easiest_route_A": [[3.57, 1.97, 0.23], [3.57, 5.47, 0.23], [1.02, 0.33, 30.48], [1.36, -3.17, 30.48], [3.57, 8.96, 0.23], [3.57, 12.46, 0.23], [1.02, 7.33, 30.48], [1.36, 3.83, 30.48], [2.9, 0.32, 0.64], [4.24, 3.82, 0.64], [2.08, 2.87, 1.11], [0.3, 6.37, 1.11], [1.92, 0.15, 28.7], [0.46, 3.65, 28.7], [2.64, -2.22, 29.34], [4.5, 1.28, 29.34], [1.94, 2.03, 30.24], [0.44, -1.47, 30.24], [2.9, 7.32, 0.64], [4.24, 10.82, 0.64], [2.08, 9.86, 1.11], [0.3, 13.36, 1.11], [1.92, 7.15, 28.7], [0.46, 10.65, 28.7], [2.64, 4.78, 29.34], [4.5, 8.28, 29.34], [1.94, 9.03, 30.24], [0.44, 5.53, 30.24], [3.58, 0.16, 2.32], [3.59, 3.66, 2.32], [1.2, 2.29, 2.69], [1.2, 5.79, 2.69], [1.23, 0.41, 4.8], [1.23, 3.91, 4.8], [3.6, 2.52, 5.27], [3.6, 6.01, 5.27], [3.63, 0.65, 7.35], [3.62, 4.15, 7.35], [1.24, -0.73, 7.8], [1.24, 2.76, 7.81], [1.27, 4.4, 9.89], [1.27, 0.9, 9.89], [3.64, -0.5, 10.34], [3.65, 3.01, 10.35], [3.65, 4.63, 12.45], [3.66, 1.15, 12.42], [1.28, -0.3, 12.86], [1.28, 3.28, 12.91], [1.3, 5.02, 14.99], [1.34, 1.35, 14.82], [3.77, 3.3, 15.51], [3.62, -0.12, 15.44], [3.42, 1.72, 17.66], [3.64, -1.86, 17.63], [1.13, -0.53, 18.18], [1.02, 3.14, 18.26], [1.11, 1.4, 20.28], [1.11, -2.06, 20.3], [3.47, 2.8, 20.78], [3.5, -0.69, 20.72], [3.52, 1.15, 22.84], [3.53, -2.33, 22.82], [1.14, 2.54, 23.31], [1.14, -0.96, 23.3], [1.16, 0.89, 25.37], [1.16, -2.6, 25.37], [3.54, 2.27, 25.85], [3.54, -1.23, 25.85], [3.58, -2.86, 27.93], [3.56, 0.64, 27.93], [1.17, 1.97, 28.38], [1.2, -1.53, 28.38], [3.58, 7.15, 2.32], [3.59, 10.66, 2.32], [1.2, 9.28, 2.69], [1.2, 12.78, 2.69], [1.23, 7.41, 4.8], [1.22, 10.91, 4.8], [3.6, 9.51, 5.27], [3.6, 13.01, 5.27], [3.63, 7.65, 7.35], [3.63, 11.15, 7.34], [1.24, 6.26, 7.8], [1.25, 9.76, 7.8], [1.26, 11.4, 9.88], [1.27, 7.9, 9.88], [3.64, 6.5, 10.35], [3.64, 10.01, 10.34], [3.66, 11.63, 12.44], [3.67, 8.14, 12.44], [1.3, 6.73, 12.82], [1.27, 10.3, 12.86], [1.23, 11.9, 15.07], [1.35, 8.46, 14.8], [3.75, 10.4, 15.39], [3.5, 6.83, 15.55], [3.5, 8.63, 17.74], [3.4, 5.1, 17.7], [1.14, 6.61, 18.18], [0.88, 10.05, 18.3], [1.11, 8.42, 20.33], [1.14, 4.97, 20.3], [3.51, 9.8, 20.77], [3.51, 6.31, 20.76], [3.52, 8.16, 22.84], [3.53, 4.66, 22.84], [1.14, 9.54, 23.31], [1.14, 6.04, 23.3], [1.16, 7.89, 25.37], [1.16, 4.39, 25.37], [3.54, 9.27, 25.85], [3.54, 5.77, 25.85], [3.58, 4.13, 27.94], [3.56, 7.63, 27.94], [1.17, 8.97, 28.38], [1.2, 5.47, 28.38], [4.3, 1.83, 2.06], [2.86, 5.33, 2.06], [0.5, 4.09, 3.01], [1.92, 0.6, 3.01], [4.53, -0.42, 3.77], [2.66, 3.08, 3.78], [0.49, 2.1, 4.57], [1.95, 5.6, 4.57], [2.88, 0.83, 5.55], [4.34, 4.33, 5.55], [0.31, -0.16, 6.33], [2.16, 3.34, 6.33], [4.35, 2.34, 7.12], [2.9, 5.84, 7.12], [0.52, 4.58, 8.11], [1.98, 1.08, 8.1], [4.56, 0.09, 8.88], [2.71, 3.59, 8.88], [1.99, -0.91, 9.68], [0.54, 2.59, 9.68], [4.38, 4.82, 10.65], [2.92, 1.32, 10.65], [0.35, 0.34, 11.44], [2.2, 3.85, 11.45], [4.36, 2.84, 12.21], [2.95, -0.67, 12.24], [0.56, 5.06, 13.19], [2.0, 1.57, 13.14], [2.72, 4.05, 14.1], [4.57, 0.62, 14.06], [1.96, -0.42, 14.73], [0.63, 3.02, 14.83], [2.85, 1.61, 15.76], [4.28, 5.1, 15.83], [-0.67, 3.24, 17.17], [2.59, 3.51, 17.33], [4.17, 0.01, 17.3], [1.79, 1.24, 18.3], [0.45, 4.87, 18.49], [4.33, 2.22, 19.25], [2.6, -1.27, 19.13], [0.41, -0.27, 19.96], [1.84, 3.25, 19.97], [4.23, 4.49, 20.99], [2.76, 0.99, 20.96], [0.21, 1.98, 21.77], [2.06, -1.5, 21.74], [2.78, 2.98, 22.54], [4.25, -0.52, 22.52], [1.87, 0.72, 23.52], [0.42, 4.23, 23.52], [4.45, 1.72, 24.31], [2.61, -1.77, 24.3], [0.42, -0.79, 25.08], [1.89, 2.71, 25.08], [4.28, 3.96, 26.1], [2.81, 0.46, 26.09], [0.25, 1.45, 26.85], [2.09, -2.05, 26.84], [2.81, 2.45, 27.65], [4.31, -1.06, 27.65], [4.3, 8.83, 2.06], [2.86, 12.33, 2.06], [0.5, 11.09, 3.01], [1.92, 7.59, 3.01], [4.53, 6.57, 3.77], [2.66, 10.07, 3.78], [0.49, 9.1, 4.57], [1.95, 12.6, 4.57], [2.88, 7.83, 5.55], [4.34, 11.33, 5.55], [0.31, 6.84, 6.33], [2.16, 10.34, 6.32], [4.35, 9.34, 7.12], [2.9, 12.84, 7.12], [0.52, 11.58, 8.1], [1.98, 8.08, 8.1], [4.56, 7.08, 8.88], [2.71, 10.59, 8.88], [1.98, 6.09, 9.67], [0.54, 9.59, 9.67], [4.38, 11.82, 10.66], [2.93, 8.33, 10.64], [0.34, 7.34, 11.42], [2.21, 10.86, 11.42], [4.39, 9.83, 12.26], [2.95, 6.33, 12.19], [0.53, 12.08, 13.2], [2.02, 8.62, 13.1], [2.75, 11.08, 14.03], [4.55, 7.56, 14.11], [1.98, 6.65, 14.54], [0.61, 10.1, 14.61], [2.83, 8.71, 15.8], [4.41, 12.22, 15.68], [2.13, 6.01, 16.75], [0.1, 9.53, 16.82], [2.07, 12.06, 16.73], [4.46, 7.2, 17.17], [1.84, 8.34, 18.36], [0.26, 11.77, 18.46], [4.42, 9.19, 19.27], [2.62, 5.82, 19.22], [0.39, 6.79, 19.97], [1.85, 10.26, 19.91], [4.24, 11.5, 20.95], [2.77, 8.01, 20.97], [0.2, 9.0, 21.78], [2.06, 5.5, 21.76], [2.78, 9.99, 22.52], [4.26, 6.48, 22.53], [1.87, 7.73, 23.52], [0.42, 11.23, 23.52], [4.45, 8.73, 24.31], [2.61, 5.22, 24.31], [0.42, 6.21, 25.08], [1.9, 9.71, 25.08], [4.28, 10.96, 26.09], [2.81, 7.46, 26.09], [0.25, 8.45, 26.85], [2.09, 4.95, 26.84], [2.81, 9.44, 27.65], [4.31, 5.94, 27.65]]}, "notes_on_the_results": {"doubts": ["For the O vacancy, at the boundary: the two grains differ in potential, which draws its charge to one side, and which a real boundary's space charge would partly screen."]}, "run_times": ["search for forms and paths on the learned potential PET-MAD (239 atoms): 2,542 s on 16 vCPUs (AMD EPYC).", "r²SCAN relaxations of forms, paths and saddles in the DFT code, 26 runs (239 to 269 atoms): 133 to 1,487 s each on 8 vCPUs (AMD EPYC, Intel Xeon).", "search for forms and paths on the learned potential PET-MAD, 8 runs (239 to 269 atoms): 2 to 1,234 s each on 8 vCPUs (AMD EPYC, Intel Xeon).", "r²SCAN single point, with a search for lower electronic states, in the DFT code, 16 runs (239 to 270 atoms): 257 to 671 s each on 8 vCPUs (AMD EPYC, Intel Xeon).", "HSE06 stresses of the perfect crystal, for its lattice, in the DFT code (10 atoms): 20 s on 16 vCPUs (AMD EPYC).", "HSE06 single point, with a search for lower electronic states, in the DFT code, 8 runs (239 to 270 atoms): 27 to 32 s each on one H200.", "r²SCAN electronic permittivity of the perfect crystal (10 atoms): 19 s on 16 vCPUs (AMD EPYC).", "DD-PBE0 stresses of the perfect crystal, for its lattice, in the DFT code (10 atoms): 20 s on 16 vCPUs (AMD EPYC).", "DD-PBE0 single point, with a search for lower electronic states, in the DFT code, 8 runs (239 to 270 atoms): 35 to 48 s each on one H200.", "PBEsol stresses of the perfect crystal, for its lattice, in the DFT code (10 atoms): 5 s on 16 vCPUs (AMD EPYC).", "PBEsol single point, with a search for lower electronic states, in the DFT code, 8 runs (239 to 270 atoms): 209 to 427 s each on 8 vCPUs (AMD EPYC).", "r²SCAN band edges of the perfect crystal (10 atoms): 4 s on 16 vCPUs (AMD EPYC).", "HSE06 band edges of the perfect crystal (10 atoms): 11 s on 16 vCPUs (AMD EPYC).", "DD-PBE0 band edges of the perfect crystal (10 atoms): 11 s on 16 vCPUs (AMD EPYC).", "PBEsol band edges of the perfect crystal (10 atoms): 4 s on 16 vCPUs (AMD EPYC)."]}